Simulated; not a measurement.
{"property": "nucleation of a metal on a surface: a small cluster, flat against heaped", "metal": "Rh", "atoms": 3, "substrate": "bare AlN(10-10)", "series": ["Rh clusters on bare AlN(10-10), by the number of atoms", "Clusters of 3 atoms on bare AlN(10-10), by the metal", "Clusters of 3 Rh atoms, by the substrate"], "slab": "The slab was cut from the bulk crystal, with 4 bilayers and a bare, relaxed back. The lowest 2 are held. Its cell has 96 atoms.", "method": "Plane-wave PAW DFT, with a dipole correction, a 2×2 k-mesh and 0.03 eV of Gaussian smearing, from which the energies are extrapolated to none. r²SCAN+rVV10 (cutoff 510 eV) chose the structures. PBEsol (510 eV) and rev-vdW-DF2 (510 eV) relaxed those again wherever they give a value, with no wider search. All are on r²SCAN+rVV10's lattice. In the DFT code each final energy had a search for lower electronic states with collinear spins, which doesn't try every magnetic order. There is no spin–orbit, zero-point or thermal term, and no vibrations were calculated. The free atom is in each method's lowest state, which needn't be the real atom's.", "search": "The learned potentials PET-MAD-S v1.6.0 and PET-OMat-S v1.0.0 (with D3) and a third one relaxed 390 random, grown and altered starts, and any that split or came within 4.3 Å of its periodic image was dropped. r²SCAN+rVV10 at 450 eV on a 1×1 k-mesh shifted off Γ began to relax 11 of their low structures, and went on with 4, of which 1 had the full settings. A potential also chose some of the relaxations' steps, but every structure here ends on DFT's own forces (at most 0.06 eV/Å, or 0.08 in the other relaxed methods).", "definitions": "A cluster is heaped if an atom sits on top of others, or stands over 1.2 Å above one and clearly further from the slab, so an upright one counts. Any other is called flat, and can be tilted, puckered or even three-dimensional. Either may be a saddle. One under which a bond of the slab has parted counts apart, as reacted. Reactions, alloying and defects weren't searched for. But for their difference, the energies are of the lower of flat and heaped, and a positive binding is a gain.", "known_errors": "This method missed our own marks against measurements. In r²SCAN+rVV10, dimers' binding on metals had a median error of 47% (0.09 eV; always guessing the measured median gives 34%), too strong in 6 of 14, with the right sign in 10 of 11 changes over 0.1 eV. Lone atoms' binding, nearly all on metals, had a median error of 26% (0.53 eV; always guessing the measured median gives 15%), too strong in 21 of 26, with the right sign in 48 of 62 changes over 0.1 eV. Whether the flat cluster of six is the lower gave the observed wetting in 50 of 59 pairs, and wrongly said 'wets' in 9 and 'does not wet' in 0, while guessing that metals alone are wetted gets 50. No nitride, silica or passivated face was among these. A search of twice the effort from another seed, on 25 random pairs of this sort, ended over 0.1 eV lower for 8 of 129 structures and as much higher for 1 (by at most 1.2 eV, or 11% of that one's binding against free atoms). It found 6 forms that the first hadn't, and missed 3. With a denser mesh (and a metal one layer thicker) or a wider sheet, the binding per atom of 12 clusters of four against free atoms moved by at most 0.09 eV (2%). Heaped less flat moved by at most 0.11 eV (10% of its mean size), but for one case whose new search missed the lowest heap, by 2.0 eV.", "energies_eV": {"binding per atom, against lone adatoms": {"r²SCAN+rVV10": 0.64, "PBEsol": 0.74, "rev-vdW-DF2": 0.76}, "binding of the last atom, against a lone adatom": {"r²SCAN+rVV10": 0.92, "PBEsol": 1.12, "rev-vdW-DF2": 1.08}, "energy per atom over the bulk metal": {"r²SCAN+rVV10": 1.78, "PBEsol": 1.85, "rev-vdW-DF2": 1.68}, "binding per atom, against free atoms": {"r²SCAN+rVV10": 4.01, "PBEsol": 4.82, "rev-vdW-DF2": 4.44}}, "agreement_on_the_sign": {"binding per atom, against lone adatoms": "all 3 methods agree"}, "forms_not_found": {"heaped": "Of the heaped structures that r²SCAN+rVV10 followed, 2 became flat."}, "structures_in_r²SCAN+rVV10": {"surface_cell_ang": [[10.56, 0.0], [-4.69, 8.77]], "flat": {"shape": "a line", "raised_atoms": 0, "distances_between_neighbours_ang": [2.5, 2.5], "each_atom's_nearest_in_the_slab_ang": ["N 2.00", "N 2.04", "N 2.04"], "heights_over_the_clean_slab's_highest_atom_but_H_ang": [1.59, 1.63, 1.63], "largest_move_of_a_slab_atom_but_H_ang": 0.28, "bader_charge_e": -0.87, "atoms'_Hirshfeld_moments_muB": [0.3, 0.4, 0.4], "moment_of_the_cell_muB": 1.0, "highest_filled_and_lowest_empty_level_on_the_mesh_from_the_vacuum_eV": [-4.31, -3.79], "binding_within_the_cluster_lifted_off_and_frozen_eV": 3.94, "binding_of_that_frozen_cluster_to_the_slab_eV": 8.09, "distance_to_its_periodic_image_ang": 6.6, "atoms_from_its_middle_ang": ["Rh 0.02 -0.03 -0.03", "Rh 2.19 1.19 0.01", "Rh -2.21 -1.16 0.01"], "nearest_slab_atoms_ang": ["N 0.57 -1.06 -1.65", "N -2.17 -2.48 -1.55", "N 3.27 0.42 -1.55", "Al -3.58 0.27 -1.58", "Al -0.91 1.70 -1.64", "Al 1.77 3.13 -1.58", "Al 1.62 0.28 -2.48", "Al -1.13 -1.19 -2.48", "N 0.73 1.90 -2.57", "N -1.99 0.45 -2.57", "Al -3.88 -2.74 -2.36", "Al 4.44 1.70 -2.36"]}}, "lone_adatom": {"binding_against_the_free_atom_eV": {"r²SCAN+rVV10": 3.37, "PBEsol": 4.08, "rev-vdW-DF2": 3.67}, "in_r²SCAN+rVV10": {"each_atom's_nearest_in_the_slab_ang": ["N 2.22, N 2.22, Al 2.52, Al 2.52"], "heights_over_the_clean_slab's_highest_atom_but_H_ang": [1.53], "largest_move_of_a_slab_atom_but_H_ang": 0.18, "bader_charge_e": -0.31, "atoms'_Hirshfeld_moments_muB": [1.0], "moment_of_the_cell_muB": 1.0, "highest_filled_and_lowest_empty_level_on_the_mesh_from_the_vacuum_eV": [-4.55, -3.13]}}, "free_atom's_unpaired_electrons": {"r²SCAN+rVV10": 3.0, "PBEsol": 3.0, "rev-vdW-DF2": 3.0, "HSE06+D3(BJ)": 3.0}, "bulk_metal_cohesive_energy_eV": {"r²SCAN+rVV10": 5.79, "PBEsol": 6.67, "rev-vdW-DF2": 6.11}, "clean_slab_in_r²SCAN+rVV10": {"band_edges_from_the_vacuum_on_a_2x2_mesh_through_Gamma_eV": [-5.83, -2.68]}, "other_runs": "Those of the lone adatom, the clean slab and the other references are in this pair's record of two atoms, and each smaller cluster's in its own.", "run_times": ["relaxations with a learned potential, and not DFT, 3 runs (99 atoms): 1 to 20 s each on one shared H100.", "search for a cluster's structures on the learned potential PET-MAD-S v1.6.0 (99 atoms): 391 s on 8 vCPUs (AMD EPYC).", "search for a cluster's structures on the learned potential PET-OMat-S v1.0.0 (99 atoms): 491 s on 8 vCPUs (AMD EPYC).", "r²SCAN+rVV10 points of a first look at a cluster, in the DFT code, 5 runs (99 atoms): 84 to 280 s each on 8 vCPUs (AMD EPYC, Intel Xeon).", "r²SCAN+rVV10 points of a first look at a cluster (first steps chosen on PET-MAD-S v1.6.0, corrected to them), in the DFT code, 2 runs (99 atoms): 191 to 366 s each on 8 vCPUs (AMD EPYC).", "r²SCAN+rVV10 points of a first look at a cluster (first steps chosen on PET-OMat-S v1.0.0, corrected to them), in the DFT code, 4 runs (99 atoms): 103 to 238 s each on 8 vCPUs (AMD EPYC, Intel Xeon).", "r²SCAN+rVV10 points that relax a cluster, in the DFT code, 3 runs (99 atoms): 61 to 84 s each on 8 vCPUs (AMD EPYC, Intel Xeon).", "r²SCAN+rVV10 points that relax a cluster (first steps chosen on PET-MAD-S v1.6.0, corrected to them), in the DFT code (99 atoms): 73 s on 8 vCPUs (AMD EPYC).", "r²SCAN+rVV10 points that relax a cluster, with the search for lower states, in the DFT code (99 atoms): 254 s on 16 vCPUs (AMD EPYC).", "PBEsol points that relax a cluster, with the search for lower states, in the DFT code (99 atoms): 184 s on 16 vCPUs (AMD EPYC).", "rev-vdW-DF2 points that relax a cluster, with the search for lower states, in the DFT code (99 atoms): 199 s on 16 vCPUs (AMD EPYC).", "r²SCAN+rVV10 single points of a cluster lifted off its slab, with the search for lower states, in the DFT code (3 atoms): 711 s on 8 vCPUs (Intel Xeon)."]}